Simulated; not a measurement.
{"subject": "Diffusion of N as an interstitial along the Σ3 (111)[1-10] symmetric tilt boundary of RuAl (CsCl type)", "series": ["Interstitials diffusing along the Σ3 (111)[1-10] symmetric tilt boundary of RuAl (CsCl type), in which the moving element changes", "Diffusion of N as an interstitial along grain boundaries of RuAl (CsCl type), in which the boundary changes"], "method": "Plane-wave PAW r²SCAN, at a cutoff of 510 eV, with no spin–orbit coupling, zero-point energy, tunnelling or entropy. The periodic cell has 112 sites and one defect, 8.4 Å from its images. Its size is fixed, as are the atoms at its second boundary, 12.5 Å away. The perfect crystal's cell has 128 sites, and meshes that are about as dense. A learned potential proposed the defect's forms and the hops between them, some of several atoms at once, within about 4.5 Å of the boundary. An optimiser of ours then relaxed on r²SCAN's forces the forms that might be lowest, and the forms and saddles of the lowest routes, aiming at 0.03 eV/Å, on 6 k-points and with a Gaussian smearing of 0.25 eV. Those runs had no spin. Hops in which atoms pass from site to site in a ring round the cell, or that take an antisite about half its width from the rest of the defect, were left out. Each relaxed hop was traced from end to end, in steps that move no atom by more than about 1 Å, so a short one may have no points but its ends and its top. No frequencies were calculated. Each energy is a single point on 39 k-points, with a search for lower electronic states, extrapolated from a smearing of 0.15 eV. There the program solves a few k-points and interpolates to the rest, and the search's trials take a coarser mesh. The other methods are such single points on r²SCAN's deciding structures, on 39 k-points, scaled to their own volume of RuAl: PBEsol (480 eV, lengths × 0.9975) and RPBE (480 eV, lengths × 1.0131). Lengths, charges and moments are r²SCAN's. A route is a chain of hops that carries N on without end, at least partly along the named direction, and its migration barrier is its highest point over that defect's lowest form. Each migration barrier counts from the lowest state in its own cell, so where the boundary binds the mover it can have a higher one than the crystal and still carry more.", "known_errors": "In random cases without a gap, a second search, twice as hard and on another potential, changed the easiest direction's value by 0.03 eV on average (2% of the mean value), and by over 0.1 eV in 4 of 32, and the other direction's by 0.02 eV on average (1% of the mean value), and by over 0.1 eV in 3 of 32. In tests, mostly of metals' grain boundaries, a new search in a cell of about twice the area changed the easiest direction's value by 0.15 eV on average (8% of the mean value), and by over 0.1 eV in 7 of 12, and the other direction's by 0.13 eV on average (6% of the mean value), and by over 0.1 eV in 3 of 11. One ordered boundary or interface at 0 K isn't a real one, which is more disordered and has many routes.", "lab_check": "Too few measurements could be compared to pass or fail our migration barriers in conducting compounds. The mean error of r²SCAN was 1.56 eV for 3 loosely measured activation energies of guests in films of TiN (205% of their size, with all of ours too high). Such measurements disagree widely, and a film may have open gaps between its grains.", "clean_boundary": {"method": "r²SCAN", "crystal": "CsCl type", "sigma": 3, "disorientation_deg": 60.0, "energy_J_m2": 1.557, "excess_volume_A": 0.43, "roomiest_hole_radius_A": 2.08, "roomiest_hole_radius_in_the_bulk_A": 1.67, "repeat_in_coincidence_cells": 1, "found_by": "A search of 1,140 trials on interatomic potentials, ranked by the learned PET-MAD, varied the grains' slide, the boundary's number of atoms and its repeat, at the crystal's composition. r²SCAN relaxed the lowest candidates, and this is the lowest of those that ended soundly, or the simplest that ties with it."}, "in_the_perfect_crystal": [{"defect": "N as an interstitial", "searched": {"PET-MAD": {"starts": 23, "forms": 2, "paths": 15}, "r²SCAN": {"forms": 2, "paths": 1}}, "forms": [{"form": "A", "N": {"neighbours_A": {"Al": [1.83, 1.83], "Ru": [2.1, 2.1, 2.1, 2.1]}, "next_atom_beyond_those_A": 3.36, "Voronoi_volume_A3": 8.0, "Bader_charge_e": -1.76}, "over_the_lowest_form_eV": {"r²SCAN": 0.0}}, {"form": "B", "N": {"neighbours_A": {"Ru": [1.79, 1.79], "Al": [2.21, 2.21, 2.21, 2.21]}, "next_atom_beyond_those_A": 3.33, "Voronoi_volume_A3": 8.7, "Bader_charge_e": -1.59}, "over_the_lowest_form_eV": {"r²SCAN": 1.58}}], "main_hops": [{"hop": 1, "between_forms": ["A", "B"], "atoms_that_move_A": [["N", 1.49]], "N_at_the_top": {"neighbours_A": {"Ru": [1.83, 1.83], "Al": [1.97, 1.97]}, "next_atom_beyond_those_A": 2.59, "Voronoi_volume_A3": 8.9, "Bader_charge_e": -1.58}, "top_over_its_two_ends_eV": {"r²SCAN": [1.97, 0.39]}, "top_over_the_lowest_form_eV": {"r²SCAN": 1.97}}], "lowest_route_in_any_direction": {"hops_in_a_repeat": 2, "repeat_A": 2.98, "highest_hop": 1, "migration_barrier_eV": {"r²SCAN": 1.97, "PBEsol": 1.8, "RPBE": 1.64}}}], "at_the_boundary": [{"defect": "N as an interstitial", "searched": {"PET-MAD": {"starts": 45, "forms": 7, "paths": 47}, "r²SCAN": {"forms": 4, "paths": 3, "further_tops_looked_at": 4}}, "forms": [{"form": "A", "N": {"height_A": 4.46, "neighbours_A": {"Al": [1.82, 1.82], "Ru": [2.1, 2.1, 2.13, 2.14]}, "next_atom_beyond_those_A": 3.28, "Voronoi_volume_A3": 8.2, "Bader_charge_e": -1.77}, "over_the_lowest_form_eV": {"r²SCAN": 0.0}}, {"form": "B", "N": {"height_A": 0.0, "neighbours_A": {"Al": [2.03, 2.03, 2.09, 2.09], "Ru": [2.11, 2.11]}, "next_atom_beyond_those_A": 3.16, "Voronoi_volume_A3": 9.5, "Bader_charge_e": -1.97}, "over_the_lowest_form_eV": {"r²SCAN": 0.38}}], "main_hops": [{"hop": 1, "between_forms": ["B", "B"], "atoms_that_move_A": [["N", 1.29]], "N_at_the_top": {"height_A": 0.01, "neighbours_A": {"Al": [1.93, 1.99, 1.99]}, "next_atom_beyond_those_A": 2.47, "Voronoi_volume_A3": 10.2, "Bader_charge_e": -1.9}, "top_over_its_two_ends_eV": {"r²SCAN": [0.16, 0.16]}, "top_over_the_lowest_form_eV": {"r²SCAN": 0.54}}, {"hop": 2, "between_forms": ["B", "B"], "atoms_that_move_A": [["N", 2.93]], "N_at_the_top": {"height_A": 0.0, "neighbours_A": {"Al": [1.82], "Ru": [1.83, 1.83]}, "next_atom_beyond_those_A": 2.93, "Voronoi_volume_A3": 11.9, "Bader_charge_e": -1.26}, "top_over_its_two_ends_eV": {"r²SCAN": [0.9, 0.9]}, "top_over_the_lowest_form_eV": {"r²SCAN": 1.28}}], "lowest_route_along_[1-10]": {"hops_in_a_repeat": 2, "repeat_A": {"[1-10]": 2.11, "[11-2]": 3.65}, "highest_hop": 2, "migration_barrier_eV": {"r²SCAN": 1.28, "PBEsol": 1.12, "RPBE": 0.89}}, "lowest_route_along_[11-2]": {"hops_in_a_repeat": 2, "repeat_A": {"[1-10]": 2.11, "[11-2]": 3.65}, "highest_hop": 2, "migration_barrier_eV": {"r²SCAN": 1.28, "PBEsol": 1.12, "RPBE": 0.89}}}], "result": {"in the perfect crystal": {"migration_barrier_eV": {"r²SCAN": 1.97, "PBEsol": 1.8, "RPBE": 1.64}}, "along [1-10]": {"migration_barrier_eV": {"r²SCAN": 1.28, "PBEsol": 1.12, "RPBE": 0.89}}, "along [11-2]": {"migration_barrier_eV": {"r²SCAN": 1.28, "PBEsol": 1.12, "RPBE": 0.89}}, "segregation_energy_eV_negative_if_bound": {"r²SCAN": 0.15, "PBEsol": 0.12, "RPBE": 0.13}, "easiest_top_over_the_lowest_state_in_the_perfect_crystal_eV": {"r²SCAN": 1.43, "PBEsol": 1.24, "RPBE": 1.02}, "easiest_direction_less_the_perfect_crystal_eV": {"r²SCAN": -0.69, "PBEsol": -0.68, "RPBE": -0.75}, "agreement": "The methods agree on the sign. In r²SCAN, PBEsol and RPBE the migration barrier is lower along the boundary. They span 0.07 eV, or 9% of the largest.", "with_the_segregation_energy_counted": {"about": "That difference plus the segregation energy is the change in the activation energy of the flux that this defect carries, while it's dilute and in equilibrium with the perfect crystal. A strongly bound one soon fills its sites, and then gains less. Another defect may carry more.", "easiest_direction_less_the_perfect_crystal_eV": {"r²SCAN": -0.54, "PBEsol": -0.56, "RPBE": -0.61}, "agreement": "The methods agree on the sign. In r²SCAN, PBEsol and RPBE that flux has a lower activation energy along the boundary. They span 0.07 eV, or 11% of the largest."}, "log10_rates": {"about": "The common logarithm of (kT/h) exp(−E/kT), per second, with that migration barrier as E. The prefactor is assumed, and entropies and correlation are left out, so it may be off by a few powers of ten. It's for a defect that is already there.", "at_100_C": {"easiest direction": {"r²SCAN": -4.4, "PBEsol": -2.2, "RPBE": 0.9, "spread": 5.3}, "perfect crystal": {"r²SCAN": -13.7, "PBEsol": -11.4, "RPBE": -9.3, "spread": 4.4}}, "at_400_C": {"easiest direction": {"r²SCAN": 3.6, "PBEsol": 4.8, "RPBE": 6.5, "spread": 2.9}, "perfect crystal": {"r²SCAN": -1.6, "PBEsol": -0.3, "RPBE": 0.9, "spread": 2.5}}}}, "structures": {"of": "N as an interstitial, at the boundary, relaxed in r²SCAN", "cell_A": [[8.4373, 0.0, 0.0], [4.2186, 7.3069, 0.0], [0.0, 0.0, 24.9677]], "boundary_at_z_A": 12.48, "symbols": "Al Ru Al Al Ru Al Ru Al Al Ru Al Ru Al Al Ru Al Ru Al Al Ru Ru Al Ru Al Ru Al Ru Al Ru Al Ru Al Ru Al Ru Al Ru Al Ru Al Ru Al Ru Ru Al Ru Al Ru Al Ru Al Ru Al Ru Al Ru Al Ru Al Ru Al Ru Al Ru Al Ru Ru Al Ru Al Ru Al Ru Al Ru Al Ru Al Ru Al Ru Al Ru Al Ru Al Ru Al Ru Ru Al Ru Al Ru Al Ru Al Ru Al Ru Al Ru Al Ru Al Ru Al Ru Al Ru Al Ru N", "lowest_form_A": [[4.22, 1.22, 0.0], [2.11, 0.0, 1.16], [2.11, 2.44, 1.96], [2.11, 2.44, 23.01], [2.11, 0.0, 23.81], [6.33, 4.87, 0.0], [4.22, 3.65, 1.16], [4.22, 6.09, 1.96], [4.22, 6.09, 23.01], [4.22, 3.65, 23.81], [8.44, 1.22, 0.0], [6.33, 0.0, 1.16], [6.33, 2.44, 1.96], [6.33, 2.44, 23.01], [6.33, 0.0, 23.81], [10.55, 4.87, 0.0], [8.44, 3.65, 1.16], [8.44, 6.09, 1.96], [8.44, 6.09, 23.01], [8.44, 3.65, 23.81], [4.22, 1.22, 2.6], [2.11, 0.01, 3.76], [2.11, 2.45, 4.45], [4.23, 1.24, 5.33], [2.11, 0.01, 6.28], [2.11, 2.68, 6.9], [4.21, 1.2, 8.02], [2.11, -0.31, 8.95], [2.11, 2.39, 9.83], [4.22, 1.14, 10.6], [2.11, -0.07, 11.44], [2.11, 2.35, 12.49], [2.11, -0.05, 13.76], [4.23, 1.19, 14.47], [2.11, 2.4, 15.11], [2.11, -0.02, 16.29], [4.22, 1.2, 16.99], [2.11, 2.42, 17.86], [2.11, -0.02, 18.75], [4.22, 1.2, 19.62], [2.11, 2.42, 20.48], [2.11, -0.01, 21.23], [4.22, 1.21, 22.36], [6.33, 4.88, 2.61], [4.22, 3.67, 3.74], [4.23, 6.11, 4.5], [6.33, 4.89, 5.34], [4.25, 3.66, 6.23], [4.21, 6.06, 7.13], [6.33, 4.8, 7.98], [4.23, 3.65, 8.73], [4.2, 6.02, 9.88], [6.33, 4.79, 10.57], [4.2, 3.57, 11.33], [4.22, 6.03, 12.5], [4.22, 3.61, 13.66], [6.33, 4.81, 14.46], [4.22, 6.06, 15.11], [4.22, 3.63, 16.25], [6.33, 4.85, 16.99], [4.22, 6.07, 17.86], [4.22, 3.64, 18.74], [6.33, 4.85, 19.62], [4.22, 6.07, 20.48], [4.22, 3.64, 21.22], [6.33, 4.87, 22.36], [8.44, 1.22, 2.6], [6.33, 0.01, 3.76], [6.33, 2.45, 4.48], [8.42, 1.24, 5.33], [6.33, 0.01, 6.27], [6.33, 2.41, 7.11], [8.45, 1.2, 8.02], [6.33, -0.03, 8.77], [6.33, 2.36, 9.84], [8.44, 1.14, 10.6], [6.33, -0.07, 11.36], [6.33, 2.38, 12.48], [6.33, -0.05, 13.67], [8.42, 1.19, 14.47], [6.33, 2.4, 15.12], [6.33, -0.03, 16.26], [8.44, 1.2, 16.99], [6.33, 2.42, 17.86], [6.33, -0.02, 18.74], [8.44, 1.2, 19.62], [6.33, 2.42, 20.49], [6.33, -0.01, 21.22], [8.44, 1.21, 22.36], [10.55, 4.89, 2.61], [8.43, 3.67, 3.74], [8.42, 6.11, 4.5], [10.55, 4.91, 5.33], [8.41, 3.66, 6.23], [8.45, 6.06, 7.13], [10.55, 4.88, 8.01], [8.43, 3.65, 8.73], [8.46, 6.02, 9.88], [10.55, 4.8, 10.55], [8.46, 3.57, 11.33], [8.43, 6.03, 12.5], [8.44, 3.61, 13.65], [10.55, 4.83, 14.45], [8.43, 6.06, 15.11], [8.44, 3.63, 16.25], [10.55, 4.85, 16.98], [8.44, 6.07, 17.86], [8.44, 3.63, 18.74], [10.55, 4.85, 19.61], [8.44, 6.07, 20.48], [8.44, 3.64, 21.22], [10.55, 4.87, 22.36], [2.11, 1.25, 8.03]], "top_of_the_easiest_route_A": [[4.22, 1.22, 0.0], [2.11, 0.0, 1.16], [2.11, 2.44, 1.96], [2.11, 2.44, 23.01], [2.11, 0.0, 23.81], [6.33, 4.87, 0.0], [4.22, 3.65, 1.16], [4.22, 6.09, 1.96], [4.22, 6.09, 23.01], [4.22, 3.65, 23.81], [8.44, 1.22, 0.0], [6.33, 0.0, 1.16], [6.33, 2.44, 1.96], [6.33, 2.44, 23.01], [6.33, 0.0, 23.81], [10.55, 4.87, 0.0], [8.44, 3.65, 1.16], [8.44, 6.09, 1.96], [8.44, 6.09, 23.01], [8.44, 3.65, 23.81], [4.22, 1.22, 2.61], [2.11, -0.0, 3.72], [2.11, 2.44, 4.47], [4.22, 1.22, 5.32], [2.11, -0.0, 6.19], [2.11, 2.44, 7.08], [4.23, 1.22, 7.92], [2.11, 0.04, 8.64], [2.11, 2.44, 9.72], [4.22, 1.26, 10.46], [2.11, -0.16, 11.14], [2.11, 2.9, 12.48], [2.11, -0.16, 13.83], [4.22, 1.26, 14.51], [2.11, 2.44, 15.25], [2.11, 0.04, 16.32], [4.23, 1.22, 17.04], [2.11, 2.44, 17.89], [2.11, -0.0, 18.77], [4.22, 1.22, 19.64], [2.11, 2.43, 20.5], [2.11, -0.0, 21.24], [4.22, 1.22, 22.36], [6.33, 4.87, 2.61], [4.22, 3.65, 3.74], [4.22, 6.09, 4.47], [6.33, 4.87, 5.34], [4.22, 3.66, 6.22], [4.22, 6.09, 7.09], [6.33, 4.88, 7.95], [4.22, 3.66, 8.71], [4.25, 6.11, 9.82], [6.33, 4.74, 10.46], [4.23, 3.65, 11.3], [4.18, 6.02, 12.48], [4.23, 3.65, 13.67], [6.33, 4.74, 14.51], [4.25, 6.11, 15.15], [4.22, 3.66, 16.26], [6.33, 4.88, 17.02], [4.22, 6.09, 17.88], [4.22, 3.66, 18.75], [6.33, 4.87, 19.63], [4.22, 6.09, 20.49], [4.22, 3.65, 21.23], [6.33, 4.87, 22.36], [8.44, 1.22, 2.61], [6.33, -0.0, 3.74], [6.33, 2.44, 4.47], [8.44, 1.22, 5.32], [6.33, -0.0, 6.22], [6.33, 2.45, 7.08], [8.42, 1.22, 7.92], [6.33, -0.01, 8.71], [6.33, 2.4, 9.76], [8.44, 1.26, 10.45], [6.33, -0.01, 11.31], [6.33, 2.41, 12.48], [6.33, -0.01, 13.66], [8.44, 1.25, 14.51], [6.33, 2.4, 15.2], [6.33, -0.01, 16.26], [8.42, 1.22, 17.04], [6.33, 2.45, 17.89], [6.33, -0.0, 18.75], [8.44, 1.22, 19.64], [6.33, 2.43, 20.5], [6.33, -0.0, 21.23], [8.44, 1.22, 22.36], [10.55, 4.87, 2.61], [8.44, 3.65, 3.74], [8.44, 6.09, 4.47], [10.55, 4.87, 5.33], [8.44, 3.66, 6.22], [8.44, 6.09, 7.09], [10.55, 4.88, 7.95], [8.43, 3.66, 8.71], [8.41, 6.11, 9.82], [10.55, 4.87, 10.47], [8.42, 3.65, 11.3], [8.48, 6.02, 12.48], [8.42, 3.65, 13.67], [10.55, 4.87, 14.5], [8.41, 6.11, 15.15], [8.43, 3.66, 16.26], [10.55, 4.88, 17.02], [8.44, 6.09, 17.88], [8.44, 3.66, 18.75], [10.55, 4.87, 19.64], [8.44, 6.09, 20.49], [8.44, 3.65, 21.23], [10.55, 4.87, 22.36], [6.33, 8.39, 12.48]]}, "run_times": ["search for forms and paths on the learned potential PET-MAD (113 atoms): 960 s on 16 vCPUs (AMD EPYC).", "r²SCAN relaxations of forms, paths and saddles in the DFT code, 11 runs (113 to 129 atoms): 60 to 1,677 s each on 8 vCPUs (AMD EPYC, Intel Xeon).", "search for forms and paths on the learned potential PET-MAD, 9 runs (113 to 129 atoms): 3 to 1,099 s each on 8 vCPUs (AMD EPYC).", "r²SCAN single point, with a search for lower electronic states, in the DFT code, 5 runs (113 to 128 atoms): 307 to 1,141 s each on 16 vCPUs (AMD EPYC, Intel Xeon).", "r²SCAN single point, with a search for lower electronic states, in the DFT code, 5 runs (112 to 129 atoms): 30 to 40 s each on one H100.", "PBEsol stresses of the perfect crystal, for its lattice, in the DFT code (2 atoms): 5 s on 16 vCPUs (AMD EPYC).", "PBEsol single point, with a search for lower electronic states, in the DFT code, 5 runs (113 to 129 atoms): 20 to 28 s each on one H100.", "RPBE stresses of the perfect crystal, for its lattice, in the DFT code (2 atoms): 5 s on 16 vCPUs (AMD EPYC).", "RPBE single point, with a search for lower electronic states, in the DFT code, 5 runs (113 to 129 atoms): 20 to 40 s each on one H100.", "PBEsol single point, with a search for lower electronic states, in the DFT code (112 atoms): 786 s on 8 vCPUs (Intel Xeon).", "RPBE single point, with a search for lower electronic states, in the DFT code (112 atoms): 817 s on 8 vCPUs (Intel Xeon).", "PBEsol single point, with a search for lower electronic states, in the DFT code (128 atoms): 22 s on one H200.", "RPBE single point, with a search for lower electronic states, in the DFT code (128 atoms): 21 s on one H200."]}